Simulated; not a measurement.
{"formula": "Bi3InMo2O12", "space_group": "C2/c", "property": "lattice thermal conductivity", "of": {"temperature_K": 300}, "method": {"name": "the phonons' Boltzmann equation with three-phonon, four-phonon and isotope scattering, and wave-like tunnelling between branches, on forces from r²SCAN", "program": "The DFT code, phono3py 4.13 and FourPhonon 1.3, with our own scripts for the force constants", "known_error": "In our test of r²SCAN near 300 K on 44 crystals that are bonded in three dimensions, it lay typically 13% above single crystals' measured values and 50% above polycrystals', and one in ten was off by a factor of 2."}, "notes": ["The crystal is taken as perfectly ordered, and any mixing of its elements on one kind of site, as in a solid solution, would usually lower the conductivity, and greatly if their masses differ widely.", "The conductivity is a mean over directions, for the perfect lattice as it is at 0 K, whether or not that survives to this temperature.", "The force constants were fitted to the forces in 70 randomly displaced supercells, with Born charges found by perturbation theory with r²SCAN.", "The strongest bonds set the cubic forces' share, which says little of a loosely held atom.", "The carriers' medians are weighted by the heat that each mode carries, and that of the free path needn't be the product of the other two. These medians follow whichever modes still carry the heat, so more scattering can raise them.", "Branches are counted from the lowest at each wavevector.", "The phonons' mesh has 126 wavevectors, and a listed mode's share of the heat is that of all its equivalent wavevectors together. The modes nearest Γ also stand for the longer waves that the mesh misses, so their shares, and those of the lowest frequencies, depend on the mesh.", "Tunnelling between branches is in the conductivity, and is left out of the shares of the heat and of the medians.", "An element's sites are numbered in the order in which the structure lists them.", "Wavevectors q are in the reciprocal axes of the conventional cell.", "The vibrations are calculated without spin–orbit coupling, which can shift them with such heavy atoms.", "The remaining notes are on the crystal's structure and ground state.", "With spin–orbit coupling a gap in r²SCAN is usually too narrow, so it needn't be nearer the real one than the gap without."], "caution": "The crystal's structure or ground state is in some doubt; see the notes after the results.", "structure": {"cell": {"a": 17.058, "b": 11.62, "c": 5.37, "beta": 104.87}, "sites": [["Bi", "4e", 0, 0.1601, 0.25], ["Bi", "8f", 0.1563, 0.3822, 0.4352], ["In", "4e", 0, 0.5937, 0.25], ["Mo", "8f", 0.1683, 0.1276, 0.9274], ["O", "8f", 0.0516, 0.2921, 0.5255], ["O", "8f", 0.0854, 0.477, 0.0869], ["O", "8f", 0.0957, 0.0428, 0.7197], ["O", "8f", 0.1159, 0.2146, 0.118], ["O", "8f", 0.2163, 0.2126, 0.7381], ["O", "8f", 0.2466, 0.045, 0.1326]], "relaxed_in": "r²SCAN", "starting_structure": "a guess, made by putting other elements into another crystal's structure, and relaxing or resizing it with learned potentials"}, "values": {"conductivity_W_per_m_K": 1.4, "conductivity_by_axis_W_per_m_K": {"a": 1.5, "b": 1.1, "c": 1.9}, "principal_conductivities_W_per_m_K": [1.1, 1.3, 1.9], "isotopically_pure_conductivity_W_per_m_K": 1.4, "conductivity_in_100_nm_grains_W_per_m_K": 1.2, "conductivity_by_axis_within_one_100_nm_grain_W_per_m_K": {"a": 1.2, "b": 0.94, "c": 1.7}, "frequency_below_which_heat_is_carried_in_100_nm_grains_cm-1": {"50%": 43, "90%": 334}, "percent_of_heat_by_the_lowest_three_branches_in_100_nm_grains": 53, "lattice_thermal_diffusivity_mm2_per_s": 0.63, "isochoric_heat_capacity_MJ_per_m3_K": 2.29, "heat_carriers": {"median_free_path_nm": 11, "median_speed_km_per_s": 1.8, "median_lifetime_ps": 6.9, "percent_of_heat_capacity_that_carries_half_the_heat": 0.69}, "frequency_below_which_heat_is_carried_cm-1": {"50%": 38, "90%": 303}, "percent_of_heat_by_frequency_cm-1": {"0 to 50": 65, "50 to 100": 11, "100 to 150": 7, "150 to 200": 4, "200 to 250": 2, "250 to 300": 2, "300 to 350": 3, "350 to 400": 1, "400 to 450": 1, "450 to 500": 1, "over 500": 5}, "percent_of_heat_by_branch": {"1": 17, "2": 26, "3": 18, "4": 5, "5": 2, "6": 2, "7 to 108": 30}, "modes_that_carry_the_most_heat": [{"branch": 3, "at": "q = (1/3, 0, 0)", "equivalent_wavevectors": 2, "frequency_cm-1": 29, "speed_km_per_s": 4.2, "lifetime_ps": 22, "percent_of_heat": 6.6}, {"branch": 2, "at": "q = (1/3, 0, 0)", "equivalent_wavevectors": 2, "frequency_cm-1": 15, "speed_km_per_s": 2.1, "lifetime_ps": 54, "percent_of_heat": 4.0}, {"branch": 3, "at": "q = (0, 0, 1/7)", "equivalent_wavevectors": 2, "frequency_cm-1": 36, "speed_km_per_s": 3.6, "lifetime_ps": 10, "percent_of_heat": 3.3}, {"branch": 2, "at": "q = (0, 1/3, 0)", "equivalent_wavevectors": 2, "frequency_cm-1": 21, "speed_km_per_s": 2.1, "lifetime_ps": 25, "percent_of_heat": 3.2}, {"branch": 3, "at": "q = (1/3, 0, −1/7)", "equivalent_wavevectors": 2, "frequency_cm-1": 43, "speed_km_per_s": 3.7, "lifetime_ps": 8.2, "percent_of_heat": 2.6}, {"branch": 2, "at": "q = (1/3, 0, −1/7)", "equivalent_wavevectors": 2, "frequency_cm-1": 23, "speed_km_per_s": 2.2, "lifetime_ps": 20, "percent_of_heat": 2.2}, {"branch": 2, "at": "q = (1/3, 1/3, 0)", "equivalent_wavevectors": 4, "frequency_cm-1": 27, "speed_km_per_s": 2.0, "lifetime_ps": 12, "percent_of_heat": 2.1}, {"branch": 1, "at": "q = (1/3, 0, 0)", "equivalent_wavevectors": 2, "frequency_cm-1": 14, "speed_km_per_s": 2.1, "lifetime_ps": 27, "percent_of_heat": 2.1}], "heat_capacity_weighted_anharmonic_linewidth_percent_of_frequency": 3.3, "cubic_forces_at_classical_thermal_displacements_percent_of_harmonic": 14, "four_phonon_percent_of_heat_carrying_phonons_scattering": 11, "tunnelling_percent_of_conductivity": 30}, "ground_state": {"method": "r²SCAN", "program": "dft", "energy_above_hull_meV_per_atom": 0, "magnetic_order": "none"}, "notes_on_the_results": {"notes": ["The direction of the lowest principal value lies along b.", "The conductivity would be 9% higher without four-phonon scattering, and unchanged in the relaxation-time approximation.", "Our own correction for the longest sound waves, which phono3py's mesh samples poorly, gives 11% of the conductivity.", "The grains' walls are taken to scatter every phonon. The conductivity in grains includes 0.44 W/(m K) of tunnelling, which was calculated again with the walls' scattering added to the modes' widths. The values by axis within one grain include tunnelling.", "Tunnelling isn't calculated again for the mean values without four-phonon scattering and with one isotope of each element, but is held at 0.44 W/(m K).", "By the fitted force constants, the lowest optical mode at Γ is 45 cm⁻¹, with 90% of its kinetic energy on Bi (47% on Bi1 and 43% on Bi2); and the lowest mode of the waves that double the cell, at q = (1/2, 1/2, 0), is 25 cm⁻¹, with 65% of its kinetic energy on Bi (45% on Bi2 and 20% on Bi1), 14% on O and 11% on In. Under 40 cm⁻¹ the fit can be off by tens of cm⁻¹, and can hide a weak instability. A mode can be low because its atoms are heavy, so these shares needn't show which atom is held most loosely.", "A separate calculation of its harmonic spectrum, by frozen waves, found no imaginary mode at its own wavevectors.", "The remaining notes are on the crystal's structure and ground state.", "The ground state's band edges weren't searched for again with spin–orbit coupling, so its gap with that may be too wide.", "Without spin–orbit coupling, a wide gap in r²SCAN of an oxide of Bi is typically within about 10% of the measured edge of absorption."]}, "run_times": {"this_property": ["Drawing of randomly displaced supercells: 4 s on 4 vCPUs (AMD EPYC).", "r²SCAN single point, 74 runs: from 10 s (108 atoms, 2 k-points) to 2.3 min (180 atoms, 4 k-points) on 16 vCPUs, summing to 47 min.", "r²SCAN DFPT permittivity and Born charges with their ground state (36 atoms, 24 k-points, further k-points of its own for the field's response): 33 s on 16 vCPUs (AMD EPYC).", "phono3py and FourPhonon, phonon Boltzmann transport with three-phonon scattering and randomly sampled four-phonon processes, after a fit of force constants to given forces (36 atoms, 126 three-phonon q-points): 12 min on 16 vCPUs (Intel Xeon).", "Together these used 16 vCPU-hours."]}}